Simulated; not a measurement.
{"material": "P3₁21 Se(10-10) on R-3c InBO₃(10-11)", "family": "junctions of semiconductors and insulators", "design": {"substrate": "InBO3", "film": "Se", "fit": 1}, "method": "One abrupt interface between two stoichiometric slabs in vacuum, at 0 K, with the film strained to the substrate. Indices are on the axes of each space group's standard setting. Each crystal was relaxed beforehand in r²SCAN+rVV10 in VASP. The learned potential PET-MAD ranked its faces and endings, and with D3 chose the arrangement, and but for magnetic metals and some other magnets set the film's thinning and inner displacements and each slab's far face, which DFT holds as they are. r²SCAN+rVV10 in our DFT code (PAW, 480 eV, dipole correction) relaxed up to 6 Å on each side of the interface, and the same atoms of each slab alone, for up to three pairs of endings. The values are those of the pair with the highest work of separation less the cost of its two cuts, which is the potential's less what the bare slabs gain in DFT. Band edges are those of the unstrained bulk crystals in HSE06, plus any spin–orbit shift from r²SCAN in VASP, lined up by the atoms' potentials in each slab's middle, and followed to the interface along any field there.", "check_against_measurements": {"summary": "The valence offsets were compared with published measurements on 103 pairs, whatever face was measured, and the conduction offsets on 40, many of them derived from measured gaps. They were 0.91 and 0.93 eV off (root mean square). Half of the valence offsets were within 0.38 eV, but 19 missed by over 1 eV, and the worst by 3.9 eV. Sorted afterwards, those with a face that is said to be made neutral by a partly filled plane, or with a warning of a field, did no better than predicting no change, and those with a gap of over 6 eV were about 1.2 eV off. The work and the dipole are unchecked. About a fifth of the library was added after this comparison: most of its magnets, ordered alloys and semimetals, every crystal of over 24 atoms, and those with Pr, Nd or a noble gas.", "properties": {"valence offset": {"bar": "missed, with a mean error in a change of 0.92 eV, against a bar of 0.35 and 1.76 for predicting no change", "least_change_taken_as_resolved": "0.95 eV"}, "conduction offset": {"bar": "missed, with a mean error in a change of 0.70 eV, against a bar of 0.35 and 1.42 for predicting no change", "least_change_taken_as_resolved": "0.95 eV"}}}, "known_limit": "Our DFT code often warns that a k-mesh, which is shifted off Γ, lacks the crystal's symmetry. For 107 bulk crystals with that warning, the HSE06 gaps were within 0.1 eV of VASP's. Its effect on the slabs is untested.", "warnings": ["Nothing tests how far the two crystals would react in time, or whether this interface could be grown. Other faces, endings or oxygen contents can give very different values."], "caution": "Some of these results are doubtful; see the notes after them.", "substrate": {"formula": "InBO3", "space_group": "R-3c", "lattice_lengths_A": [4.84, 4.84, 15.442], "face": "(10-11)", "cells_in_the_ending": 2, "outer_planes_before_relaxing": "InO₂, B₂O₂ at 1.2 Å, In₂O₄ at 2.2 Å", "on_the_relaxed_bare_face": "each element's outermost atom lies at a depth of 0.0 Å for O, 0.4 Å for In and 1.0 Å for B", "hse06_gap_eV": 4.76, "r2scan_rvv10_gap_without_spin_orbit_coupling_eV": 3.6, "spin_orbit_coupling_included": true, "bare_ionisation_energy_eV": 8.01, "bare_electron_affinity_eV": 3.25}, "film": {"formula": "Se", "space_group": "P3_121", "lattice_lengths_A": [4.312, 4.312, 5.031], "face": "(10-10)", "cells_in_the_ending": 1, "outer_planes_before_relaxing": "Se, Se at 0.9 Å, Se at 1.7 Å", "note": "The lattice lengths are the unstrained crystal's, and the bare levels the strained film's.", "hse06_gap_eV": 1.57, "r2scan_rvv10_gap_without_spin_orbit_coupling_eV": 1.09, "spin_orbit_coupling_included": true, "bare_ionisation_energy_eV": 5.33, "bare_electron_affinity_eV": 3.75}, "fit": "5 cells of Se(10-10) on 4 of InBO₃(10-11), with [0001] along [1-210], in 103.2 Å² and 270 atoms; the film is strained by −1.1% and −3.8% in the plane and +3.6% along its normal", "values": {"valence_offset_eV": 2.0, "conduction_offset_eV": -1.19, "work_of_separation_J_per_m2": 0.44, "shortest_distance_across_A": 2.71, "interface_dipole_eV": -0.68, "alignment": "straddling (type I), with the lower conduction edge in Se and the higher valence edge in Se"}, "standard_errors": {}, "definitions": {"valence_offset_eV": "The film's valence edge less the substrate's.", "conduction_offset_eV": "The film's conduction edge less the substrate's.", "work_of_separation_J_per_m2": "The energy to part the interface into two relaxed slabs, with the film still strained.", "shortest_distance_across_A": "The shortest distance between an atom of the substrate and one of the film.", "interface_dipole_eV": "How far joining raises the film's levels against the substrate's, from where a common vacuum level puts them."}, "search": ["the learned potential PET-MAD, with D3's dispersion, relaxed 32 placings, and has a work of separation of 0.45 J/m² for this one", "InBO₃(10-11) is made neutral by a partly filled outer plane, and ends, before relaxing and in 2 cells of its face, in InO₂, B₂O₂ at 1.2 Å, In₂O₄ at 2.2 Å", "Se ends, before relaxing and in one cell of its face, in Se, Se at 0.9 Å, Se at 1.7 Å", "Se is chiral, and the search may have laid it in either hand"], "other_endings": [], "bonding": "shortest distance across 2.71 Å (Se–O, the film's atom first); contacts within 1.17 times their covalent radii and 0.7 Å of both atoms' shortest: Se–In 1.9 per nm² at 2.79–2.85 Å", "structure": {"cell_A": [[4.84, 0.0, 0.0], [0.0, 21.334, 0.0], [0.0, 0.0, 56.0]], "symbols": "O O In B O B O O O In In O O B O B O O O In In O O B O B O O O In In O O B O B O O O In In O O B O B O O O In In O O B O B O O O In In O O B O B O O O In In O O B O B O O O In In O O B O B O In O O O O In B O B O O O In In O O B O B O O O In In O O B O B O O O In In O O B O B O O O In In O O B O B O O O In In O O B O B O O O In In O O B O B O O O In In O O B O B O O O In In O O B O B O In O O Se Se Se Se Se Se Se Se Se Se Se Se Se Se Se Se Se Se Se Se Se Se Se Se Se Se Se Se Se Se Se Se Se Se Se Se Se Se Se Se Se Se Se Se Se Se Se Se Se Se Se Se Se Se Se Se Se Se Se Se Se Se Se Se Se Se Se Se Se Se Se Se Se Se Se Se Se Se Se Se Se Se Se Se Se Se Se Se Se Se", "substrate_atoms": 180, "positions_from_the_learned_potential_A": [[3.03, 3.96, 7.15], [0.92, 11.91, 7.63], [4.8, 3.05, 7.62], [2.45, 4.6, 8.2], [1.05, 4.76, 8.17], [0.06, 10.97, 8.28], [3.63, 10.8, 7.9], [3.96, 2.39, 9.42], [1.67, 7.46, 9.15], [0.02, 6.3, 9.41], [2.38, 0.91, 9.34], [3.13, 5.03, 9.33], [0.65, 10.38, 9.4], [4.79, 2.64, 10.47], [1.32, 2.64, 10.31], [2.35, 7.86, 10.25], [3.74, 7.92, 10.23], [0.7, 5.42, 11.23], [3.13, 0.14, 11.21], [2.43, 4.18, 11.35], [4.83, 9.47, 11.28], [4.18, 2.99, 11.63], [1.72, 8.2, 11.45], [0.0, 5.76, 12.37], [3.47, 5.8, 12.33], [2.42, 0.43, 12.36], [1.05, 0.44, 12.33], [1.73, 3.34, 13.23], [4.15, 8.67, 13.23], [2.42, 7.37, 13.37], [4.84, 2.04, 13.37], [0.69, 6.08, 13.52], [3.11, 0.74, 13.52], [2.42, 3.65, 14.39], [3.8, 3.65, 14.39], [4.84, 8.98, 14.39], [1.38, 8.98, 14.39], [3.11, 6.55, 15.26], [0.69, 1.22, 15.26], [4.84, 5.26, 15.4], [2.42, 10.59, 15.4], [1.73, 3.96, 15.54], [4.15, 9.29, 15.54], [2.42, 6.86, 16.41], [1.04, 6.86, 16.41], [4.84, 1.53, 16.41], [3.46, 1.53, 16.41], [4.15, 4.43, 17.28], [1.73, 9.77, 17.28], [4.84, 8.47, 17.42], [2.42, 3.14, 17.42], [3.11, 7.18, 17.56], [0.69, 1.84, 17.56], [4.84, 4.75, 18.43], [1.38, 4.75, 18.43], [2.42, 10.08, 18.43], [3.8, 10.08, 18.43], [0.69, 7.65, 19.3], [3.11, 2.32, 19.3], [2.42, 6.35, 19.44], [4.84, 1.02, 19.44], [4.15, 5.06, 19.58], [1.73, 10.39, 19.58], [0.0, 7.97, 20.45], [3.47, 7.96, 20.48], [2.42, 2.63, 20.44], [1.05, 2.6, 20.48], [1.75, 5.46, 21.24], [4.14, 0.2, 21.36], [2.41, 9.61, 21.52], [0.01, 4.22, 21.45], [0.71, 8.27, 21.6], [3.11, 2.97, 21.59], [2.4, 5.77, 22.4], [3.77, 5.78, 22.51], [4.79, 0.55, 22.55], [1.34, 0.47, 22.56], [3.09, 8.7, 23.38], [0.71, 3.41, 23.44], [4.82, 7.47, 23.45], [2.42, 2.09, 23.42], [1.62, 6.04, 23.49], [4.13, 0.96, 23.65], [2.48, 8.16, 24.5], [1.21, 8.38, 24.87], [4.83, 3.85, 24.52], [3.44, 3.69, 24.55], [2.41, 5.38, 25.36], [3.34, 7.24, 25.2], [0.54, 4.51, 25.6], [3.03, 14.62, 7.15], [0.92, 1.25, 7.63], [4.8, 13.72, 7.62], [2.45, 15.27, 8.2], [1.05, 15.42, 8.17], [0.06, 0.3, 8.28], [3.63, 0.13, 7.9], [3.96, 13.06, 9.42], [1.67, 18.13, 9.15], [0.02, 16.96, 9.41], [2.38, 11.58, 9.34], [3.13, 15.7, 9.33], [0.65, 21.05, 9.4], [4.79, 13.31, 10.47], [1.32, 13.3, 10.31], [2.35, 18.53, 10.25], [3.74, 18.58, 10.23], [0.7, 16.09, 11.23], [3.13, 10.81, 11.21], [2.43, 14.84, 11.35], [4.83, 20.14, 11.28], [4.18, 13.66, 11.63], [1.72, 18.87, 11.45], [0.0, 16.43, 12.37], [3.47, 16.46, 12.33], [2.42, 11.1, 12.36], [1.05, 11.11, 12.33], [1.73, 14.0, 13.23], [4.15, 19.34, 13.23], [2.42, 18.04, 13.37], [4.84, 12.71, 13.37], [0.69, 16.75, 13.52], [3.11, 11.41, 13.52], [2.42, 14.31, 14.39], [3.8, 14.31, 14.39], [4.84, 19.65, 14.39], [1.38, 19.65, 14.39], [3.11, 17.22, 15.26], [0.69, 11.88, 15.26], [4.84, 15.92, 15.4], [2.42, 21.26, 15.4], [1.73, 14.63, 15.54], [4.15, 19.96, 15.54], [2.42, 17.53, 16.41], [1.04, 17.53, 16.41], [4.84, 12.2, 16.41], [3.46, 12.2, 16.41], [4.15, 15.1, 17.28], [1.73, 20.43, 17.28], [4.84, 19.14, 17.42], [2.42, 13.8, 17.42], [3.11, 17.84, 17.56], [0.69, 12.51, 17.56], [4.84, 15.41, 18.43], [1.38, 15.41, 18.43], [2.42, 20.75, 18.43], [3.8, 20.75, 18.43], [0.69, 18.32, 19.3], [3.11, 12.98, 19.3], [2.42, 17.02, 19.44], [4.84, 11.69, 19.44], [4.15, 15.73, 19.58], [1.73, 21.06, 19.58], [0.01, 18.63, 20.45], [3.47, 18.62, 20.48], [2.42, 13.31, 20.43], [1.05, 13.27, 20.48], [1.75, 16.13, 21.25], [4.13, 10.88, 21.38], [2.42, 20.26, 21.5], [0.02, 14.89, 21.45], [0.72, 18.92, 21.6], [3.11, 13.66, 21.58], [2.4, 16.43, 22.41], [3.77, 16.43, 22.52], [4.75, 11.21, 22.58], [1.31, 11.14, 22.61], [3.13, 19.36, 23.35], [0.68, 14.03, 23.42], [0.0, 18.11, 23.44], [2.42, 12.78, 23.38], [1.62, 16.68, 23.51], [4.07, 11.6, 23.68], [2.52, 18.83, 24.48], [1.25, 19.07, 24.82], [4.83, 14.47, 24.53], [3.43, 14.33, 24.58], [2.41, 16.01, 25.38], [3.36, 17.92, 25.18], [0.56, 15.1, 25.59], [0.87, 19.81, 48.85], [2.52, 18.36, 48.03], [4.13, 19.82, 47.1], [1.04, 17.7, 44.85], [2.67, 20.51, 43.97], [4.3, 17.72, 43.09], [1.06, 19.86, 40.99], [2.67, 18.37, 40.1], [4.3, 19.85, 39.22], [1.06, 17.72, 37.12], [2.67, 20.51, 36.23], [4.3, 17.72, 35.36], [1.06, 19.86, 33.26], [2.69, 18.36, 32.39], [4.33, 19.77, 31.49], [1.76, 17.22, 29.11], [4.57, 20.61, 26.3], [0.17, 17.68, 27.52], [0.87, 2.75, 48.85], [2.52, 1.29, 48.03], [4.13, 2.75, 47.1], [1.04, 0.63, 44.85], [2.67, 3.44, 43.97], [4.3, 0.65, 43.09], [1.06, 2.79, 40.99], [2.67, 1.3, 40.1], [4.3, 2.79, 39.22], [1.06, 0.66, 37.12], [2.67, 3.44, 36.23], [4.3, 0.65, 35.36], [1.06, 2.79, 33.26], [2.66, 1.27, 32.36], [4.29, 2.75, 31.54], [2.93, 0.22, 27.66], [1.87, 3.3, 29.08], [1.28, 1.04, 26.15], [0.87, 7.01, 48.85], [2.52, 5.56, 48.03], [4.13, 7.02, 47.1], [1.04, 4.9, 44.85], [2.67, 7.7, 43.97], [4.3, 4.92, 43.09], [1.06, 7.06, 40.99], [2.67, 5.57, 40.1], [4.3, 7.05, 39.22], [1.06, 4.92, 37.12], [2.67, 7.7, 36.23], [4.3, 4.92, 35.36], [1.06, 7.06, 33.26], [2.67, 5.62, 32.29], [4.31, 7.15, 31.52], [0.27, 4.98, 28.97], [2.77, 7.36, 28.51], [3.56, 3.9, 27.54], [0.87, 11.28, 48.85], [2.52, 9.83, 48.03], [4.13, 11.29, 47.1], [1.04, 9.16, 44.85], [2.67, 11.97, 43.97], [4.3, 9.19, 43.09], [1.06, 11.32, 40.99], [2.67, 9.84, 40.1], [4.3, 11.32, 39.22], [1.06, 9.19, 37.12], [2.67, 11.97, 36.23], [4.3, 9.19, 35.36], [1.06, 11.32, 33.26], [2.68, 9.84, 32.34], [4.33, 11.29, 31.48], [1.11, 8.96, 29.04], [3.14, 11.31, 28.08], [4.48, 8.36, 27.28], [0.87, 15.55, 48.85], [2.52, 14.09, 48.03], [4.13, 15.55, 47.1], [1.04, 13.43, 44.85], [2.67, 16.24, 43.97], [4.3, 13.45, 43.09], [1.06, 15.59, 40.99], [2.67, 14.1, 40.1], [4.3, 15.59, 39.22], [1.06, 13.46, 37.12], [2.67, 16.24, 36.23], [4.3, 13.45, 35.36], [1.06, 15.59, 33.26], [2.68, 14.08, 32.36], [4.33, 15.5, 31.49], [1.56, 12.93, 28.87], [3.42, 15.89, 27.95], [4.79, 12.69, 27.18]], "relaxed_positions_A": [[3.03, 3.96, 7.15], [0.92, 11.91, 7.63], [4.8, 3.05, 7.62], [2.45, 4.6, 8.2], [1.05, 4.76, 8.17], [0.06, 10.97, 8.28], [3.63, 10.8, 7.9], [3.96, 2.39, 9.42], [1.67, 7.46, 9.15], [0.02, 6.3, 9.41], [2.38, 0.91, 9.34], [3.13, 5.03, 9.33], [0.65, 10.38, 9.4], [4.79, 2.64, 10.47], [1.32, 2.64, 10.31], [2.35, 7.86, 10.25], [3.74, 7.92, 10.23], [0.7, 5.42, 11.23], [3.13, 0.14, 11.21], [2.43, 4.18, 11.35], [4.83, 9.47, 11.28], [4.18, 2.99, 11.63], [1.72, 8.2, 11.45], [0.0, 5.76, 12.37], [3.47, 5.8, 12.33], [2.42, 0.43, 12.36], [1.05, 0.44, 12.33], [1.73, 3.34, 13.23], [4.15, 8.67, 13.23], [2.42, 7.37, 13.37], [4.84, 2.04, 13.37], [0.69, 6.08, 13.52], [3.11, 0.74, 13.52], [2.42, 3.65, 14.39], [3.8, 3.65, 14.39], [4.84, 8.98, 14.39], [1.38, 8.98, 14.39], [3.11, 6.55, 15.26], [0.69, 1.22, 15.26], [4.84, 5.26, 15.4], [2.42, 10.59, 15.4], [1.73, 3.96, 15.54], [4.15, 9.29, 15.54], [2.42, 6.86, 16.41], [1.04, 6.86, 16.41], [4.84, 1.53, 16.41], [3.46, 1.53, 16.41], [4.15, 4.43, 17.28], [1.73, 9.77, 17.28], [4.84, 8.47, 17.42], [2.42, 3.14, 17.42], [3.11, 7.18, 17.56], [0.69, 1.84, 17.56], [4.84, 4.75, 18.43], [1.38, 4.75, 18.43], [2.42, 10.08, 18.43], [3.8, 10.08, 18.43], [0.69, 7.65, 19.3], [3.11, 2.32, 19.3], [2.42, 6.35, 19.44], [4.84, 1.02, 19.44], [4.15, 5.06, 19.58], [1.73, 10.39, 19.58], [-0.0, 7.97, 20.45], [3.46, 7.97, 20.47], [2.42, 2.63, 20.45], [1.04, 2.61, 20.47], [1.74, 5.45, 21.23], [4.14, 0.19, 21.34], [2.41, 9.6, 21.53], [-0.0, 4.21, 21.47], [0.71, 8.27, 21.6], [3.1, 2.96, 21.59], [2.39, 5.77, 22.39], [3.76, 5.79, 22.49], [4.78, 0.55, 22.53], [1.33, 0.47, 22.53], [3.1, 8.7, 23.37], [0.7, 3.41, 23.42], [4.82, 7.46, 23.46], [2.41, 2.07, 23.44], [1.61, 6.04, 23.48], [4.13, 0.96, 23.62], [2.48, 8.17, 24.49], [1.21, 8.39, 24.86], [4.82, 3.86, 24.51], [3.43, 3.69, 24.53], [2.4, 5.37, 25.35], [3.33, 7.23, 25.16], [0.52, 4.53, 25.57], [3.03, 14.62, 7.15], [0.92, 1.25, 7.63], [4.8, 13.72, 7.62], [2.45, 15.27, 8.2], [1.05, 15.42, 8.17], [0.06, 0.3, 8.28], [3.63, 0.13, 7.9], [3.96, 13.06, 9.42], [1.67, 18.13, 9.15], [0.02, 16.96, 9.41], [2.38, 11.58, 9.34], [3.13, 15.7, 9.33], [0.65, 21.05, 9.4], [4.79, 13.31, 10.47], [1.32, 13.3, 10.31], [2.35, 18.53, 10.25], [3.74, 18.58, 10.23], [0.7, 16.09, 11.23], [3.13, 10.81, 11.21], [2.43, 14.84, 11.35], [4.83, 20.14, 11.28], [4.18, 13.66, 11.63], [1.72, 18.87, 11.45], [0.0, 16.43, 12.37], [3.47, 16.46, 12.33], [2.42, 11.1, 12.36], [1.05, 11.11, 12.33], [1.73, 14.0, 13.23], [4.15, 19.34, 13.23], [2.42, 18.04, 13.37], [4.84, 12.71, 13.37], [0.69, 16.75, 13.52], [3.11, 11.41, 13.52], [2.42, 14.31, 14.39], [3.8, 14.31, 14.39], [4.84, 19.65, 14.39], [1.38, 19.65, 14.39], [3.11, 17.22, 15.26], [0.69, 11.88, 15.26], [4.84, 15.92, 15.4], [2.42, 21.26, 15.4], [1.73, 14.63, 15.54], [4.15, 19.96, 15.54], [2.42, 17.53, 16.41], [1.04, 17.53, 16.41], [4.84, 12.2, 16.41], [3.46, 12.2, 16.41], [4.15, 15.1, 17.28], [1.73, 20.43, 17.28], [4.84, 19.14, 17.42], [2.42, 13.8, 17.42], [3.11, 17.84, 17.56], [0.69, 12.51, 17.56], [4.84, 15.41, 18.43], [1.38, 15.41, 18.43], [2.42, 20.75, 18.43], [3.8, 20.75, 18.43], [0.69, 18.32, 19.3], [3.11, 12.98, 19.3], [2.42, 17.02, 19.44], [4.84, 11.69, 19.44], [4.15, 15.73, 19.58], [1.73, 21.06, 19.58], [0.0, 18.63, 20.46], [3.47, 18.62, 20.48], [2.42, 13.31, 20.44], [1.04, 13.28, 20.47], [1.75, 16.13, 21.24], [4.12, 10.89, 21.36], [2.42, 20.26, 21.51], [0.01, 14.89, 21.46], [0.72, 18.92, 21.6], [3.1, 13.66, 21.58], [2.4, 16.43, 22.41], [3.77, 16.44, 22.51], [4.75, 11.22, 22.57], [1.31, 11.15, 22.59], [3.13, 19.36, 23.35], [0.67, 14.03, 23.41], [0.0, 18.11, 23.46], [2.42, 12.78, 23.39], [1.62, 16.68, 23.5], [4.07, 11.61, 23.67], [2.52, 18.83, 24.49], [1.25, 19.06, 24.84], [4.82, 14.48, 24.52], [3.43, 14.34, 24.57], [2.41, 16.02, 25.38], [3.37, 17.91, 25.17], [0.57, 15.1, 25.58], [0.89, 19.85, 48.81], [2.53, 18.39, 47.99], [4.14, 19.86, 47.06], [1.05, 17.73, 44.82], [2.68, 20.54, 43.93], [4.32, 17.76, 43.06], [1.08, 19.89, 40.96], [2.68, 18.41, 40.06], [4.32, 19.89, 39.19], [1.08, 17.76, 37.09], [2.68, 20.54, 36.19], [4.32, 17.76, 35.32], [1.08, 19.89, 33.22], [2.71, 18.39, 32.38], [4.36, 19.8, 31.43], [1.87, 17.11, 29.16], [4.54, 20.69, 26.34], [0.27, 17.6, 27.57], [0.89, 2.78, 48.81], [2.53, 1.33, 47.99], [4.14, 2.79, 47.06], [1.05, 0.67, 44.82], [2.68, 3.47, 43.93], [4.32, 0.69, 43.06], [1.08, 2.82, 40.96], [2.68, 1.34, 40.06], [4.32, 2.82, 39.19], [1.08, 0.69, 37.09], [2.68, 3.47, 36.19], [4.32, 0.69, 35.32], [1.08, 2.82, 33.22], [2.67, 1.29, 32.34], [4.3, 2.78, 31.5], [2.9, 0.31, 27.66], [1.86, 3.37, 29.11], [1.27, 1.11, 26.13], [0.89, 7.05, 48.81], [2.53, 5.59, 47.99], [4.14, 7.06, 47.06], [1.05, 4.93, 44.82], [2.68, 7.74, 43.93], [4.32, 4.96, 43.06], [1.08, 7.09, 40.96], [2.68, 5.61, 40.06], [4.32, 7.09, 39.19], [1.08, 4.96, 37.09], [2.68, 7.74, 36.19], [4.32, 4.96, 35.32], [1.08, 7.09, 33.22], [2.69, 5.65, 32.27], [4.33, 7.18, 31.48], [0.26, 5.04, 28.96], [2.76, 7.4, 28.55], [3.54, 3.94, 27.53], [0.89, 11.31, 48.81], [2.53, 9.86, 47.99], [4.14, 11.32, 47.06], [1.05, 9.2, 44.82], [2.68, 12.01, 43.93], [4.32, 9.22, 43.06], [1.08, 11.36, 40.96], [2.68, 9.87, 40.06], [4.32, 11.36, 39.19], [1.08, 9.22, 37.09], [2.68, 12.01, 36.19], [4.32, 9.22, 35.32], [1.08, 11.36, 33.22], [2.7, 9.87, 32.32], [4.35, 11.32, 31.43], [1.13, 9.01, 29.14], [3.09, 11.32, 28.12], [4.49, 8.46, 27.37], [0.89, 15.58, 48.81], [2.53, 14.13, 47.99], [4.14, 15.59, 47.06], [1.05, 13.47, 44.82], [2.68, 16.27, 43.93], [4.32, 13.49, 43.06], [1.08, 15.62, 40.96], [2.68, 14.14, 40.06], [4.32, 15.62, 39.19], [1.08, 13.49, 37.09], [2.68, 16.27, 36.19], [4.32, 13.49, 35.32], [1.08, 15.62, 33.22], [2.69, 14.1, 32.35], [4.35, 15.51, 31.44], [1.51, 12.96, 28.86], [3.5, 15.81, 27.94], [4.75, 12.66, 27.17]], "largest_force_eV_per_A": 0.068}, "notes_on_the_results": {"warnings": ["InBO₃'s bare levels, and so the dipole, are those of its partly filled plane, and may be far from a real surface's. So may the line-up, where the crystals hardly bond.", "The joined cell has rearranged, moving an atom of O in InBO₃ by 2.2 Å and an atom of Se in Se by 2.8 Å, and another search could end elsewhere.", "Alone, the slab of InBO₃ has rearranged, moving an atom of O by 2.3 Å, much as in the joined cell. Its bare levels are that slab's, and the work is measured against it."]}, "run_times": ["structure search with the learned potential PET-MAD and D3 (270 atoms): 985 s on 16 vCPUs (AMD EPYC).", "r²SCAN+rVV10 potentials and edges of a bulk crystal in our DFT code, 2 runs (3 to 10 atoms): 7 to 14 s each on 16 vCPUs (Intel Xeon).", "HSE06 band edges of a bulk crystal in our DFT code, 2 runs (3 to 10 atoms): 9 to 12 s each on 16 vCPUs (AMD EPYC, Intel Xeon).", "r²SCAN+rVV10 relaxation of a slab in our DFT code, 3 runs (90 to 270 atoms): 175 to 2,443 s each on 16 vCPUs (Intel Xeon).", "r²SCAN+rVV10 single point of a slab in our DFT code (270 atoms): 503 s on 60 vCPUs (Intel Xeon).", "r²SCAN+rVV10 single point of a slab in our DFT code, 2 runs (90 to 180 atoms): 195 to 249 s each on 16 vCPUs (Intel Xeon)."]}